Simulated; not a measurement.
{"series": "Diffusion of Na along grain boundaries of Cu (fcc)", "what_changes": "the boundary", "about": "These values are gathered from the members' own records, and the series may have further members that aren't given here. A pair of members is compared in the methods that have both. The methods disagree on it if two put it in opposite orders, each by more than any stated margin, and it's otherwise too close to tell if one is within that margin. Signs are counted likewise. A percentage is null where the mean size is within the margin. Agreement between methods doesn't show that they're right.", "quantities": [{"quantity": "activation energy in the easiest direction, in eV", "methods_and_checks": ["r²SCAN forms and saddles in the DFT code, from a learned potential's search, with the other methods as single points on those structures, scaled to their own lattices. They're at 0 K, with one defect in a small periodic cell. Each activation energy counts from the lowest state in its own cell, so a boundary that binds the mover can have a higher one than the crystal and still carry more. H, B, C, N and O were made to travel only as interstitials. This sort missed its lab check, of activation energies in metals. Differences between guests in one metal were off by 0.41 eV, or 148% of their measured size. Differences between metals' self-diffusion were off by 0.50 eV, or 54% of their measured size. Most guests' measurements are of the triple product, which includes segregation, and were compared with the route's top over the guest in the perfect crystal. The median of three of our higher-energy boundaries stood for a polycrystal. Each was taken in its easiest direction, though a real polycrystal needs the harder ones too."], "members": [{"member": "Σ3 (111)[1-10] symmetric tilt boundary", "r²SCAN": 1.55, "PBEsol": 1.67, "RPBE": 1.31}, {"member": "Σ11 (113)[1-10] symmetric tilt boundary", "r²SCAN": 1.41, "PBEsol": 1.41, "RPBE": 1.25}, {"member": "Σ5 (310)[001] symmetric tilt boundary", "r²SCAN": 1.62, "PBEsol": 1.61, "RPBE": 1.49}, {"member": "Σ5 (210)[001] symmetric tilt boundary", "r²SCAN": 1.56, "PBEsol": 1.66, "RPBE": 1.35}], "agreement": {"margin": 0.05, "all methods": {"on_each_member's_sign": {"agree": 4, "disagree": 0}, "on_each_pair's_order": {"agree": 3, "disagree": 1, "too_close_to_tell": 2}}, "PBEsol against r²SCAN": {"on_each_member's_sign": {"agree": 4, "disagree": 0}, "on_each_pair's_order": {"agree": 3, "disagree": 1, "too_close_to_tell": 2}, "mean_difference": 0.0525, "mean_absolute_difference_as_percent_of_the_mean_size": 3.7, "mean_absolute_difference_in_changes_between_members_as_percent_of_their_mean_size": 76.6}, "RPBE against r²SCAN": {"on_each_member's_sign": {"agree": 4, "disagree": 0}, "on_each_pair's_order": {"agree": 5, "disagree": 0, "too_close_to_tell": 1}, "mean_difference": -0.185, "mean_absolute_difference_as_percent_of_the_mean_size": 12.1, "mean_absolute_difference_in_changes_between_members_as_percent_of_their_mean_size": 59.4}}}, {"quantity": "segregation energy of the lowest state, in eV (negative where it's bound)", "methods_and_checks": ["r²SCAN forms and saddles in the DFT code, from a learned potential's search, with the other methods as single points on those structures, scaled to their own lattices. They're at 0 K, with one defect in a small periodic cell. Each activation energy counts from the lowest state in its own cell, so a boundary that binds the mover can have a higher one than the crystal and still carry more. H, B, C, N and O were made to travel only as interstitials. This sort missed its lab check, of activation energies in metals. Differences between guests in one metal were off by 0.41 eV, or 148% of their measured size. Differences between metals' self-diffusion were off by 0.50 eV, or 54% of their measured size. Most guests' measurements are of the triple product, which includes segregation, and were compared with the route's top over the guest in the perfect crystal. The median of three of our higher-energy boundaries stood for a polycrystal. Each was taken in its easiest direction, though a real polycrystal needs the harder ones too."], "members": [{"member": "Σ3 (111)[1-10] symmetric tilt boundary", "r²SCAN": 0.0, "PBEsol": 0.0, "RPBE": 0.0}, {"member": "Σ11 (113)[1-10] symmetric tilt boundary", "r²SCAN": -0.43, "PBEsol": -0.36, "RPBE": -0.45}, {"member": "Σ5 (310)[001] symmetric tilt boundary", "r²SCAN": -1.32, "PBEsol": -1.3, "RPBE": -1.24}, {"member": "Σ5 (210)[001] symmetric tilt boundary", "r²SCAN": -1.43, "PBEsol": -1.42, "RPBE": -1.35}], "agreement": {"margin": 0.05, "all methods": {"on_each_member's_sign": {"agree": 3, "disagree": 0, "too_close_to_tell": 1}, "on_each_pair's_order": {"agree": 6, "disagree": 0}}, "PBEsol against r²SCAN": {"on_each_member's_sign": {"agree": 3, "disagree": 0, "too_close_to_tell": 1}, "on_each_pair's_order": {"agree": 6, "disagree": 0}, "mean_difference": 0.025, "mean_absolute_difference_as_percent_of_the_mean_size": 3.1, "mean_absolute_difference_in_changes_between_members_as_percent_of_their_mean_size": 4.2}, "RPBE against r²SCAN": {"on_each_member's_sign": {"agree": 3, "disagree": 0, "too_close_to_tell": 1}, "on_each_pair's_order": {"agree": 6, "disagree": 0}, "mean_difference": 0.035, "mean_absolute_difference_as_percent_of_the_mean_size": 5.7, "mean_absolute_difference_in_changes_between_members_as_percent_of_their_mean_size": 7.3}}}, {"quantity": "activation energy in the easiest direction less the perfect crystal's, in eV", "methods_and_checks": ["r²SCAN forms and saddles in the DFT code, from a learned potential's search, with the other methods as single points on those structures, scaled to their own lattices. They're at 0 K, with one defect in a small periodic cell. Each activation energy counts from the lowest state in its own cell, so a boundary that binds the mover can have a higher one than the crystal and still carry more. H, B, C, N and O were made to travel only as interstitials. This sort missed its lab check, of activation energies in metals. Differences between guests in one metal were off by 0.41 eV, or 148% of their measured size. Differences between metals' self-diffusion were off by 0.50 eV, or 54% of their measured size. Most guests' measurements are of the triple product, which includes segregation, and were compared with the route's top over the guest in the perfect crystal. The median of three of our higher-energy boundaries stood for a polycrystal. Each was taken in its easiest direction, though a real polycrystal needs the harder ones too."], "members": [{"member": "Σ3 (111)[1-10] symmetric tilt boundary", "r²SCAN": -0.06, "PBEsol": -0.05, "RPBE": -0.06}, {"member": "Σ11 (113)[1-10] symmetric tilt boundary", "r²SCAN": -0.2, "PBEsol": -0.31, "RPBE": -0.12}, {"member": "Σ5 (310)[001] symmetric tilt boundary", "r²SCAN": 0.01, "PBEsol": -0.11, "RPBE": 0.13}, {"member": "Σ5 (210)[001] symmetric tilt boundary", "r²SCAN": -0.05, "PBEsol": -0.06, "RPBE": -0.02}], "agreement": {"margin": 0.05, "all methods": {"on_each_member's_sign": {"agree": 1, "disagree": 1, "too_close_to_tell": 2}, "on_each_pair's_order": {"agree": 3, "disagree": 1, "too_close_to_tell": 2}}, "PBEsol against r²SCAN": {"on_each_member's_sign": {"agree": 1, "disagree": 0, "too_close_to_tell": 3}, "on_each_pair's_order": {"agree": 3, "disagree": 1, "too_close_to_tell": 2}, "mean_difference": -0.0575, "mean_absolute_difference_as_percent_of_the_mean_size": 78.1, "mean_absolute_difference_in_changes_between_members_as_percent_of_their_mean_size": 76.6}, "RPBE against r²SCAN": {"on_each_member's_sign": {"agree": 2, "disagree": 0, "too_close_to_tell": 2}, "on_each_pair's_order": {"agree": 5, "disagree": 0, "too_close_to_tell": 1}, "mean_difference": 0.0575, "mean_absolute_difference_as_percent_of_the_mean_size": 71.9, "mean_absolute_difference_in_changes_between_members_as_percent_of_their_mean_size": 64.1}}}, {"quantity": "activation energy of that mover's dilute flux in the easiest direction less the perfect crystal's, in eV (with the segregation energy counted)", "methods_and_checks": ["r²SCAN forms and saddles in the DFT code, from a learned potential's search, with the other methods as single points on those structures, scaled to their own lattices. They're at 0 K, with one defect in a small periodic cell. Each activation energy counts from the lowest state in its own cell, so a boundary that binds the mover can have a higher one than the crystal and still carry more. H, B, C, N and O were made to travel only as interstitials. This sort missed its lab check, of activation energies in metals. Differences between guests in one metal were off by 0.41 eV, or 148% of their measured size. Differences between metals' self-diffusion were off by 0.50 eV, or 54% of their measured size. Most guests' measurements are of the triple product, which includes segregation, and were compared with the route's top over the guest in the perfect crystal. The median of three of our higher-energy boundaries stood for a polycrystal. Each was taken in its easiest direction, though a real polycrystal needs the harder ones too."], "members": [{"member": "Σ3 (111)[1-10] symmetric tilt boundary", "r²SCAN": -0.05, "PBEsol": -0.05, "RPBE": -0.06}, {"member": "Σ11 (113)[1-10] symmetric tilt boundary", "r²SCAN": -0.64, "PBEsol": -0.67, "RPBE": -0.57}, {"member": "Σ5 (310)[001] symmetric tilt boundary", "r²SCAN": -1.31, "PBEsol": -1.41, "RPBE": -1.12}, {"member": "Σ5 (210)[001] symmetric tilt boundary", "r²SCAN": -1.48, "PBEsol": -1.49, "RPBE": -1.37}], "agreement": {"margin": 0.05, "all methods": {"on_each_member's_sign": {"agree": 3, "disagree": 0, "too_close_to_tell": 1}, "on_each_pair's_order": {"agree": 6, "disagree": 0}}, "PBEsol against r²SCAN": {"on_each_member's_sign": {"agree": 3, "disagree": 0, "too_close_to_tell": 1}, "on_each_pair's_order": {"agree": 6, "disagree": 0}, "mean_difference": -0.035, "mean_absolute_difference_as_percent_of_the_mean_size": 4.0, "mean_absolute_difference_in_changes_between_members_as_percent_of_their_mean_size": 6.5}, "RPBE against r²SCAN": {"on_each_member's_sign": {"agree": 3, "disagree": 0, "too_close_to_tell": 1}, "on_each_pair's_order": {"agree": 6, "disagree": 0}, "mean_difference": 0.09, "mean_absolute_difference_as_percent_of_the_mean_size": 10.9, "mean_absolute_difference_in_changes_between_members_as_percent_of_their_mean_size": 12.9}}}]}